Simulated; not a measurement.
{"reaction": "TiCpCl3 + SiH2 → Ti(SiH2Cl)CpCl2", "what": "Insertion in the gas: SiH2 inserts into the Ti–Cl bond.", "abbreviations": {"Cp": "cyclopentadienyl, C5H5"}, "about": "One reaction of two uncharged molecules in the gas. The first is a precursor for atomic layer or chemical vapour deposition, a fragment of one or the product of its earlier exchanges, and the other a co-reactant, etchant, by-product or radical that it may meet. Such reactions run where doses overlap, and are only analogues of those on a surface. The reaction was listed by rule, so the same pair may react faster in another way, and its molecules may never have been made. Each is taken as a monomer, though some, such as BH3 and many of Al's, dimerise. Formulas show which atoms are joined, and no multiple bonds.", "method": {"program": "PySCF 2.15.1, in Gaussian basis sets with density fitting. Elements beyond Kr have scalar-relativistic core potentials, and lighter ones no relativity.", "search": "The learned potential OrbMol-v2 searched each molecule's shapes, conformers and spins. It sought the path from random guesses with the bonds half made, and by drawing the free molecules together, and followed each saddle down on both sides. Isomers of one complex are taken to interconvert freely.", "structures": "The lowest few forms of each molecule and the lowest path's saddles were relaxed in ωB97X-D3(BJ), in def2-TZVP with def2-SVP on C and H. So were that path's intermediates, and the reactants' complex and the deepest one where the potential binds them by over 34 kJ/mol, in one whole spin. That functional also gave the harmonic vibrations (by finite differences), the dipoles, the Mayer bond orders and the Hirshfeld charges, whose free atoms are spherical, spin-restricted Hartree–Fock ones.", "energies": "Single points on those structures in def2-TZVPD, with no counterpoise correction. ωB97M-V is the main method, and each molecule has the spin that is lowest in it. Open shells are unrestricted, and so is a singlet saddle, pair's complex or molecule with a partly filled d shell, where ωB97X-D3(BJ) finds that lower. Those states were tested for stability only in that functional, from which the others start. The d⁰ molecules of Cr, Ru and Os were tested too, unless a doubt says otherwise, but are taken as open shells only where all four functionals prefer that by 8 kJ/mol or more, since exact exchange favours it. Other singlet molecules are restricted and untested. r²SCAN has no exact exchange, and usually puts barriers too low. Spin–orbit coupling is left out, but for the levels of free O, OH and halogen atoms, which are from separate first-order PBE0 runs in our DFT code.", "CCSD(T)": "On restricted Hartree–Fock orbitals with a frozen core, in def2-TZVPP, plus MP2's change on going to def2-QZVPP. It isn't extrapolated to a complete basis. Transition metals' outer s and p shells, and the d shells of Ga to Br and In to I, are correlated in these valence bases with no counterpoise correction, which overbinds their saddles and complexes (by up to 26 kJ/mol, or 39%, in a few tests in MP2).", "thermal_terms": "Ideal gases at 1 bar, of rigid rotors with unscaled harmonic vibrations, each in one conformer. The entropy of modes under about 100 cm⁻¹ is damped by Grimme's formula. All the methods share these terms.", "rates": "Transition-state theory from the free reactants over each saddle, with Eckart's tunnelling. That is in series with their meeting, as hard spheres 5 Å across, and with the products' parting, by detailed balance with such a meeting (or for a single product, with its falling apart at kT/h). They're forward rates, in the limit of high pressure, with any complex in a steady state. An error of 10 kJ/mol changes one eightfold at 300 °C. The shared entropies' error can be tenfold too, and isn't in the spread."}, "known_errors": ["Against measurements on small molecules, ωB97M-V missed three of our five marks. Its reaction enthalpies are off by 7 kJ/mol on average (8%) in 27 cases with no transition metal, which passed, and by 20 (24%) in 14 with one, which missed. Its 16 rates of abstraction are off threefold on average, which passed. Its 12 other rates are off twentyfold, and their changes between like cases by 106%, which missed. The worst are its only two of transition metals: Ti(NMe2)4 with NH3 is ten million times too slow, for no known reason, and Fe(CO)4 with H2, which changes spin, 20,000 times too fast. Its 20 activation energies are off by 7 kJ/mol (42%), which missed. In that order CCSD(T), which lacks that Ti case, is off by 6%, 16%, elevenfold, eightfold and 21%. Four more cases have no calculated rate. Nearly all the rates are of silanes and germanes, and none is of Mo, W, Ru, Rh or Ir, nor of an exchange between centres, a silylation, an addition to an oxo or a transfer of O.", "In 47 random cases with a rate, most of them small, a separate search from other random starts gave one over ten times higher in 1 (2%), by 300,000 times, and over ten times lower in 2.", "DFT refines only the potential's lowest saddle for a stage, unless that fails. "], "molecules": {"TiCpCl3": {"spin": "singlet", "reacting_bonds": ["Ti–Cl 2.21 Å, order 1.14"], "dipole_D": 4.82, "symmetry_number": 1}, "SiH2": {"spin": "singlet", "dipole_D": 0.27, "symmetry_number": 2}, "Ti(SiH2Cl)CpCl2": {"spin": "singlet", "reacting_bonds": ["Ti–Si 2.50 Å, order 0.89", "Si–Cl 2.08 Å, order 1.06"], "dipole_D": 4.29, "symmetry_number": 1}}, "the_parted_bond_in_the_product": "Ti–Cl 3.80 Å, order 0.03", "reaction_enthalpy_at_298_K_kJ_mol": {"ωB97M-V": -193.0, "PW6B95-D3(BJ)": -196.1, "PBE0-D3(BJ)": -205.7, "r²SCAN-D4": -196.2, "CCSD(T)": -184.8, "range": "20.9 kJ/mol, 11% of their mean size", "signs": "agree"}, "of_which_zero_point_kJ_mol": 16.4, "reaction_entropy_at_298_K_J_mol_K": -169.1, "ωB97M-V_reaction_free_energy_at_1_bar_kJ_mol": {"100 °C": -129.2, "200 °C": -111.3, "300 °C": -93.3, "400 °C": -75.3}, "paths": [{"whole_spin": "singlet", "tries": 88, "path": "The lowest found. A lower one may exist.", "stages": [{"no_barrier": "On the potential the free reactants can fall together into the product with no barrier. ωB97X-D3(BJ) single points at 22 places on that approach, from +3 to -240 kJ/mol over those molecules in their lowest spins, show none over 4 kJ/mol, though one between two of them wouldn't show, and that functional and basis tend to bind more than ωB97M-V does."}], "lowest_complexes_found": [{"what": "the reactants' complex", "enthalpy_over_the_free_reactants_at_298_K_kJ_mol": {"ωB97M-V": -81.8, "PW6B95-D3(BJ)": -99.9, "PBE0-D3(BJ)": -100.5, "r²SCAN-D4": -98.3, "range": "18.7 kJ/mol, 20% of their mean size", "signs": "agree"}, "entropy_at_298_K_J_mol_K": -180.0, "parting": ["Ti–Cl 2.43 Å, order 0.63"], "forming": ["Ti–Si 3.05 Å, order 0.31", "Si–Cl 2.24 Å, order 0.71"], "other_bonds_between_the_two": ["Ti–H 1.88 Å, order 0.38"], "charge_on_the_first_reactants_atoms_e": 0.09}]}], "rates": {"no_saddle": "The methods enter only by the reaction's free energy, so their agreement says nothing of the rate's error.", "°C": [100, 200, 300, 400], "log10_rate_constant_cm3_per_molecule_and_s": {"hard spheres": [-9.4, -9.3, -9.3, -9.2]}, "ωB97M-V_log10_chance_per_collision": [0.0, 0.0, 0.0, 0.0], "ωB97M-V_limited_at_300_°C_by": "the reactants' meeting, so this is only a ceiling, and the need to line up can make the real rate far lower"}, "doubts": ["A single product has to lose its energy in collisions, so at a reactor's low pressure the rate can be far lower, or the product may fall apart in another way."], "run_times": ["search over shapes, conformers and spins, with the learned potential OrbMol-v2, 3 runs (3 to 17 atoms): 13 to 84 s each on 4 vCPUs (AMD EPYC, Intel Xeon).", "ωB97X-D3(BJ) relaxations and vibrations, and single points in four functionals, in PySCF (14 atoms): 940 s on 8 vCPUs (AMD EPYC).", "ωB97X-D3(BJ) relaxations and vibrations, and single points in four functionals, in PySCF (3 atoms): 13 s on 4 vCPUs (AMD EPYC).", "ωB97X-D3(BJ) relaxations and vibrations, and single points in four functionals, in PySCF (17 atoms): 1,132 s on 16 vCPUs (AMD EPYC).", "search for a reaction's path, with the learned potential OrbMol-v2 (17 atoms): 435 s on 16 vCPUs (AMD EPYC).", "ωB97X-D3(BJ) single points along a path, in PySCF (17 atoms): 251 s on 16 vCPUs (AMD EPYC).", "ωB97X-D3(BJ) relaxation of a complex, its vibrations, and single points in four functionals, in PySCF (17 atoms): 861 s on 16 vCPUs (AMD EPYC).", "CCSD(T) in a triple-zeta basis, and MP2 in that and a quadruple-zeta one, in PySCF, 2 runs (14 to 17 atoms): 2,905 to 10,365 s each on 32 vCPUs (AMD EPYC).", "CCSD(T) in a triple-zeta basis, and MP2 in that and a quadruple-zeta one, in PySCF (3 atoms): 7 s on 4 vCPUs (AMD EPYC)."]}